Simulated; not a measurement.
{"property": "local vibrational modes of a defect", "host": "monoclinic HfO₂", "formula": "HfO2", "defect": "Si on a site of Hf paired with an interstitial N", "symbol": "Si_Hf–N_i", "charge": "+1", "space_group_of_the_host": "P2_1/c", "series": ["Local modes of an interstitial N paired with another defect, in monoclinic HfO₂", "Local modes of Si_Hf–N_i in monoclinic HfO₂, by charge", "Local modes of Si_Hf–N_i(+1) across hosts"], "method": "Every value is calculated by DFT, and not measured, in the plane-wave PAW program VASP 6.6.1, and is in the meta-GGA r²SCAN unless it's under another method's name. The cell has 96 sites, on the lattice of r²SCAN in our DFT code, with one mean-value k-point, a cutoff of 500 eV and the PAW files Hf_sv_GW, N_GW_new, O_GW_new and Si. Its charge has a uniform background, and its forces no correction for that. Each run began with a rough one in PBEsol, from neutral atoms, whose mismatch in charge can set off a BRMIX warning there. The form and spin that it starts from were the lowest at this charge in HSE06, in a search of many sites, shapes and spins in our DFT code, on an earlier build, in which this charge is stable for some Fermi levels. That leaves out states whose carrier spreads into the host's bands. Such a search misses a lower form in about 4% of cases. r²SCAN relaxed that start, and moved each light atom (N#2 and Si#1) by ±0.02 Å along three axes. The other force constants began as the perfect supercell's in r²SCAN, with guessed springs for new bonds. Those that a local mode needs were then calculated, by further moves along it, until at least 95% of it lay along calculated moves. That analysis is by our own code. To compare methods, the screened hybrid HSE06 and the GGAs PBEsol and RPBE were each set to relax the defect in that cell, and to move it there along the highest of those modes, up to three (only the highest of a degenerate set), allowing for a small change in their shape. All keep that one lattice. Each method's own would change its values. There is no dispersion term, spin–orbit coupling, temperature or zero-point expansion of the lattice.", "lab_check": "For modes of heavier atoms, r²SCAN passed a check against 45 measured lines in semiconductors, with none in an oxide. It found no mode for one. Its harmonic values of the rest were 2.0% off on average and 9% at worst, and its changes between defects in one host were 8% off, with the right sign in 269 of the 270 that were over 3%. HSE06 was about 2% off, and PBEsol and RPBE 3 to 4% too low. Over both H and heavier atoms, 45 isotope shifts were 4.6% off. Most of the measured lines were read in abstracts, reviews and tables, and no mode in a gap of the host's bands was among them.", "known_error": "In 95 defects in oxides, nitrides and other crystals with wide gaps, a cell of about twice this size changed local modes by 0.5% on average and 2.6% at most, but for one that relaxed otherwise. A 2×2×2 k-mesh changed those of about 120 defects by 0.2% on average and 3% at most. Harder PAW files at 950 eV changed 115 defects' modes by 0.5% on average and 7% at most. Moving every atom changed three defects' by at most 0.2%. A mode near a band's edge can count as local in one cell and not in another, and one can be missed if it's weakly localised, above all in a gap, or if it lies mostly on a displaced neighbour. Under 1,000 cm⁻¹ HSE06's values, which come from its forces, are now and then rough. ", "definitions": "A local mode here lies outside the perfect crystal's phonon bands (over 1% above their top, or in a gap and 2.5% clear of them), and has at least 30% of its kinetic energy on the light atoms and their neighbours. The defect's other atoms may have modes of their own, which are given apart, and only where they were calculated and lie over 2% above the bands. The point group is that of the atoms within about 3 Å of the defect, to 0.05 Å. Modes that it makes degenerate are given as one, at their mean, since the cell's shape and its k-points can split them, and can lower the point group too. Wavenumbers are harmonic unless they're called anharmonic, and are for each element's commonest isotope. Whether a mode shows in infrared absorption or Raman scattering isn't calculated. A light atom's force constants and own wavenumbers are with every other atom held, along its three principal axes, and aren't lines of a spectrum. Its quartiles are those of the wavenumbers among which its kinetic energy along that axis is shared once all atoms move. Inside the host's bands these are rough, since they rest mostly on the perfect crystal's force constants, and are no sharp lines. A small v is a vacancy.", "structure_in_r²SCAN": {"shape": "One Si lies 0.79 Å from a 7-fold site of Hf, with 3 O at 1.62 to 1.65 Å and 1 N at 1.80 Å. One N lies between the sites, with 2 O at 1.42 to 1.49 Å, 1 Si at 1.80 Å and 2 Hf at 2.77 to 2.94 Å. Those two atoms are 1.80 Å apart.", "point_group": "C1", "atoms_Å": {"Si#1": "0.000 0.000 0.000", "N#2": "0.192 1.777 0.194", "O#3": "1.166 2.183 -0.750", "O#4": "0.766 1.682 1.563", "O#5": "1.533 -0.436 0.277", "O#6": "-0.658 -0.629 -1.364", "O#7": "-1.022 -0.642 1.124", "Hf#8": "-0.639 2.974 2.554", "Hf#9": "-2.251 3.280 -0.447"}, "largest_force_left_eV/Å": 0.008}, "electrons_in_r²SCAN": {"net_spin_μB": 0, "least_gap_within_one_spin_at_the_k_point_eV": 3.78, "energies_of_other_net_spins_above_it_unrelaxed_eV": {"2 μB": 4.04}}, "top_of_the_host's_phonon_bands_in_r²SCAN": "820 cm⁻¹, from the force constants of a perfect cell of 144 sites. Those lack the long-range field of the longest longitudinal optical waves, which may lie higher, or in a gap. Without that field a gap among the optical bands can also close, and a mode in it then isn't listed.", "local_modes": [{"r²SCAN_wavenumber_cm⁻¹": 1015, "degeneracy": 1, "lies": "24% above the host's phonon bands", "shares_of_its_kinetic_energy": {"N#2": 0.54, "O#3": 0.31, "Si#1": 0.06, "O#4": 0.06}, "moves_for_a_longest_of_1": {"Si#1": "-0.05 0.22 0.05", "N#2": "-0.80 -0.58 0.11", "O#3": "0.59 0.29 -0.26", "O#4": "0.23 0.02 0.18", "O#5": "0.16 -0.06 0.01", "O#6": "-0.04 -0.06 -0.11", "O#7": "-0.02 -0.04 0.03"}, "changes_of_bonds_with_those_moves": {"N#2–O#3": 1.45, "N#2–O#4": 0.43, "Si#1–N#2": -0.87, "N#2–Hf#9": -0.35, "Si#1–O#5": 0.26, "Si#1–O#6": 0.24}, "isotopes_in_r²SCAN": [{"change": "¹⁵N in place of ¹⁴N at N#2", "wavenumber_cm⁻¹": 997, "shift_cm⁻¹": -18.0}, {"change": "³⁰Si in place of ²⁸Si at Si#1", "wavenumber_cm⁻¹": 1014, "shift_cm⁻¹": -1.9}, {"change": "¹⁸O in place of ¹⁶O at O#3", "wavenumber_cm⁻¹": 999, "shift_cm⁻¹": -16.6}], "by_method_cm⁻¹": {"r²SCAN": 1015, "HSE06": 1085, "PBEsol": 999, "RPBE": 987}, "methods'_range_as_%_of_their_mean": 9.7}, {"r²SCAN_wavenumber_cm⁻¹": 974, "degeneracy": 1, "lies": "19% above the host's phonon bands", "motion": "It mainly stretches O#5–Si#1.", "shares_of_its_kinetic_energy": {"O#5": 0.49, "Si#1": 0.36, "O#6": 0.07, "O#7": 0.02}, "moves_for_a_longest_of_1": {"Si#1": "-0.62 -0.05 -0.18", "N#2": "0.03 0.16 -0.02", "O#5": "0.93 -0.34 0.12", "O#6": "0.15 0.13 0.33", "O#7": "0.14 0.07 -0.15"}, "changes_of_bonds_with_those_moves": {"N#2–O#3": -0.12, "Si#1–N#2": 0.3, "Si#1–O#5": 1.6, "Si#1–O#6": -0.81, "Si#1–O#7": -0.5}, "isotopes_in_r²SCAN": [{"change": "³⁰Si in place of ²⁸Si at Si#1", "wavenumber_cm⁻¹": 963, "shift_cm⁻¹": -11.5}, {"change": "¹⁸O in place of ¹⁶O at O#5", "wavenumber_cm⁻¹": 951, "shift_cm⁻¹": -23.5}], "by_method_cm⁻¹": {"r²SCAN": 974, "HSE06": 982, "PBEsol": 944, "RPBE": 956}, "methods'_range_as_%_of_their_mean": 4.0}, {"r²SCAN_wavenumber_cm⁻¹": 885, "degeneracy": 1, "lies": "8% above the host's phonon bands", "motion": "It mainly stretches O#6–Si#1.", "shares_of_its_kinetic_energy": {"O#6": 0.48, "Si#1": 0.18, "O#5": 0.17, "O#3": 0.03, "O#7": 0.03, "N#2": 0.03}, "moves_for_a_longest_of_1": {"Si#1": "0.02 0.32 0.33", "N#2": "0.26 0.00 -0.04", "O#3": "-0.21 -0.10 0.10", "O#4": "-0.09 0.04 -0.05", "O#5": "0.56 -0.23 0.03", "O#6": "-0.35 -0.36 -0.87", "O#7": "-0.14 -0.10 0.19"}, "changes_of_bonds_with_those_moves": {"N#2–O#3": -0.45, "N#2–O#4": -0.15, "Si#1–N#2": -0.33, "N#2–Hf#8": 0.11, "N#2–Hf#9": 0.21, "Si#1–O#5": 0.61, "Si#1–O#6": 1.4, "Si#1–O#7": 0.17}, "isotopes_in_r²SCAN": [{"change": "¹⁵N in place of ¹⁴N at N#2", "wavenumber_cm⁻¹": 884, "shift_cm⁻¹": -1.0}, {"change": "³⁰Si in place of ²⁸Si at Si#1", "wavenumber_cm⁻¹": 880, "shift_cm⁻¹": -4.8}, {"change": "¹⁸O in place of ¹⁶O at O#6", "wavenumber_cm⁻¹": 859, "shift_cm⁻¹": -25.7}], "by_method_cm⁻¹": {"r²SCAN": 885, "HSE06": 897, "PBEsol": 856, "RPBE": 870}, "methods'_range_as_%_of_their_mean": 4.6}, {"r²SCAN_wavenumber_cm⁻¹": 874, "degeneracy": 1, "lies": "7% above the host's phonon bands", "motion": "It mainly stretches O#7–Si#1.", "shares_of_its_kinetic_energy": {"O#7": 0.51, "Si#1": 0.28, "O#5": 0.02, "O#6": 0.02}, "moves_for_a_longest_of_1": {"Si#1": "0.18 0.21 -0.48", "N#2": "0.04 -0.07 -0.18", "O#3": "-0.08 -0.03 0.09", "O#4": "0.04 0.01 0.11", "O#5": "0.20 -0.07 0.05", "O#6": "0.07 0.06 0.19", "O#7": "-0.57 -0.37 0.73"}, "changes_of_bonds_with_those_moves": {"N#2–O#3": -0.25, "N#2–O#4": 0.26, "Si#1–N#2": -0.26, "N#2–Hf#8": 0.2, "Si#1–O#5": 0.18, "Si#1–O#6": -0.46, "Si#1–O#7": 1.52}, "isotopes_in_r²SCAN": [{"change": "³⁰Si in place of ²⁸Si at Si#1", "wavenumber_cm⁻¹": 866, "shift_cm⁻¹": -8.3}, {"change": "¹⁸O in place of ¹⁶O at O#7", "wavenumber_cm⁻¹": 850, "shift_cm⁻¹": -24.5}]}], "light_atoms_in_r²SCAN": [{"atom": "N#2", "neighbours_Å": {"O#3": 1.416, "O#4": 1.488, "Si#1": 1.798, "Hf#8": 2.774, "Hf#9": 2.939}, "principal_axes": [{"axis": "-0.78 -0.62 0.09", "force_constant_eV/Å²": 34.9, "own_wavenumber_cm⁻¹": 823, "quartiles_cm⁻¹": [520, 1020, 1020]}, {"axis": "-0.42 0.62 0.66", "force_constant_eV/Å²": 21.0, "own_wavenumber_cm⁻¹": 639, "quartiles_cm⁻¹": [430, 710, 780]}, {"axis": "-0.47 0.48 -0.74", "force_constant_eV/Å²": 16.8, "own_wavenumber_cm⁻¹": 571, "quartiles_cm⁻¹": [330, 660, 700]}]}, {"atom": "Si#1", "neighbours_Å": {"O#5": 1.618, "O#6": 1.64, "O#7": 1.649, "N#2": 1.798}, "principal_axes": [{"axis": "-0.92 -0.29 -0.27", "force_constant_eV/Å²": 50.4, "own_wavenumber_cm⁻¹": 700, "quartiles_cm⁻¹": [390, 570, 970]}, {"axis": "-0.34 0.19 0.92", "force_constant_eV/Å²": 37.0, "own_wavenumber_cm⁻¹": 600, "quartiles_cm⁻¹": [290, 430, 870]}, {"axis": "0.22 -0.94 0.27", "force_constant_eV/Å²": 33.5, "own_wavenumber_cm⁻¹": 571, "quartiles_cm⁻¹": [290, 430, 710]}]}], "bonds_by_method_Å": {"N#2–O#3": {"r²SCAN": 1.416, "HSE06": 1.4, "PBEsol": 1.409, "RPBE": 1.42}, "mean from Si#1 to O#5, O#6 and O#7": {"r²SCAN": 1.636, "HSE06": 1.633, "PBEsol": 1.648, "RPBE": 1.646}}, "host_crystal": {"primitive_cell_Å": ["5.1136 0.0000 -0.0068", "0.0000 5.1816 0.0000", "-0.8647 0.0000 5.2237"], "supercell_matrices": {"96 sites": [[0, 0, -2], [2, 0, 1], [-1, -2, 0]]}}, "run_times": ["r²SCAN relaxation, force constants and local modes, in VASP, in the small cell (97 atoms): 4,491 s on 32 vCPUs (AMD EPYC).", "HSE06 relaxation and displacements, in VASP, in the small cell (97 atoms): 6,445 s on 32 vCPUs (AMD EPYC).", "PBEsol relaxation and displacements, in VASP, in the small cell (97 atoms): 1,138 s on 16 vCPUs (Intel Xeon).", "RPBE relaxation and displacements, in VASP, in the small cell (97 atoms): 1,306 s on 16 vCPUs (Intel Xeon).", "r²SCAN single point at another spin, in VASP, in the small cell (97 atoms): 235 s on 32 vCPUs (AMD EPYC)."]}